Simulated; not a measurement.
{"formula": "Sr2C3", "space_group": "Fdd2", "property": "dielectric response", "method": {"name": "r²SCAN perturbation theory, at 0 K", "program": "dft", "known_error": "In our tests against measurements, in r²SCAN, electronic permittivities of main-group and closed-shell compounds were typically 4% too high (65 crystals), and static ones under 20 were 4% off (85, mostly measured at room temperature)."}, "notes": ["In our tests on crystals that have gaps under 1.5 eV and no Pb or Bi, the electronic permittivity was up to 40% off.", "The indices and the reflectance, at normal incidence, hold well below the gap and above the vibrations, and the polarisability is by Clausius and Mossotti's relation. A single permittivity is a mean over directions, and the single index and the reflectance follow from the mean electronic permittivity. The principal indices are listed lowest first, and the birefringence is their spread.", "Tensors have x along a and y in the plane of a and b, and a Born tensor is that of the atom at its site's listed position, with a row for each direction of the field. An element's sites are numbered in the structure's order.", "The listed frequencies are harmonic, at Γ and transverse, with each degenerate set given once. Stability away from Γ wasn't calculated.", "The remaining notes are on the crystal's structure and ground state.", "The gap in r²SCAN is typically 20 to 30% too narrow, by our tests."], "caution": "Some of these results are doubtful; see the notes after them.", "structure": {"cell": {"a": 10.447, "b": 17.592, "c": 4.109}, "sites": [["Sr", "16b", 0.1092, 0.1886, 0], ["C", "8a", 0, 0, 0.2448], ["C", "16b", 0.1037, 0.0438, 0.2431]], "relaxed_in": "r²SCAN", "starting_structure": "a guess, made by putting other elements into another crystal's structure, and relaxing or resizing it with learned potentials"}, "values": {"static_permittivity": 13.0, "electronic_permittivity": 6.12, "ionic_permittivity": 6.87, "refractive_index": 2.47, "principal_refractive_indices": [2.215, 2.446, 2.731], "birefringence": 0.516, "reflectance_below_the_gap": 0.18, "electronic_polarisability_Å3_per_formula_unit": 14.2, "static_permittivity_tensor": [[17.4, 0, 0], [0, 11.4, 0], [0, 0, 10.1]], "electronic_permittivity_tensor": [[7.46, 0, 0], [0, 5.98, 0], [0, 0, 4.91]], "born_charges_e": [{"site": "Sr", "mean": 2.31, "tensor": [[2.52, 0.81, 0.03], [0.11, 2.18, 0.04], [0.08, -0.02, 2.22]]}, {"site": "C1", "mean": 0.7, "tensor": [[2.42, 2.69, 0], [2.68, 0.83, 0], [0, 0, -1.15]]}, {"site": "C2", "mean": -2.66, "tensor": [[-3.73, -0.83, 0.01], [-1.32, -2.6, 0.08], [0, 0.13, -1.64]]}], "infrared_active_frequencies_cm-1": [99, 107, 120, 132, 135, 143, 212, 223, 237, 242, 253, 274, 275, 322, 629, 632, 653, 1165, 1685, 1699], "permittivity_that_each_adds": [0.06, 0.04, 0.0, 0.0, 0.0, 0.04, 1.9, 0.66, 0.94, 0.01, 1.01, 0.68, 0.98, 0.27, 0.0, 0.0, 0.0, 0.0, 0.09, 0.16], "other_optical_frequencies_cm-1": [29, 151, 162, 252, 340, 653, 1165], "highest_polar_longitudinal_frequency_cm-1": 1755}, "ground_state": {"method": "r²SCAN", "program": "dft", "energy_above_hull_meV_per_atom": 22, "magnetic_order": "none"}, "notes_on_the_results": {"notes": ["The k-mesh may be coarse for the vibrations. It wasn't refined further, since a small error in their forces would change the static permittivity by under 4%.", "Of the 6.87 that the ions add to the mean permittivity, 1.90 comes from the vibration at 212 cm⁻¹ (kinetic energy 85% C and 15% Sr), 1.01 from that at 253 cm⁻¹ (90% C and 10% Sr) and 0.98 from that at 275 cm⁻¹ (85% C and 15% Sr). The polar vibrations' mean frequency, weighted by what each adds and taken over inverse squares, is 239 cm⁻¹. That leaves out those under 107 cm⁻¹, which together add only 0.06.", "The lowest optical vibration's kinetic energy is 84% Sr and 16% C, and the highest one's 100% C.", "In this method a strain lowers the structure's energy, so it is mechanically unstable, and these values are for it undistorted.", "The remaining notes are on the crystal's structure and ground state.", "The crystal lies 22 meV per atom above another structure of this formula, one from our own calculations in space group C2/m."]}, "run_times": {"this_property": ["r²SCAN DFPT Γ-point phonons, permittivity and Born charges with their ground state (10 atoms, 80 k-points, further k-points of its own for the field's response): 31 s on 16 vCPUs (Intel Xeon)."]}}